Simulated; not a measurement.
{"series": "Ordered monolayers: R = octadecyl; bare CoSi₂(111), ending in a Si–Co–Si trilayer; 4.10 molecules per nm²", "what_changes": "the head", "about": "These values are gathered from the members' own records, and the series may have further members that aren't given here. A pair of members is compared in the methods that have both. The methods disagree on it if two put it in opposite orders, each by more than any stated margin, and it's otherwise too close to tell if one is within that margin. Signs are counted likewise. A percentage is null where the mean size is within the margin. Agreement between methods doesn't show that they're right.", "quantities": [{"quantity": "the energy of the equation, per molecule, in eV", "methods_and_checks": ["Plane-wave PAW DFT in VASP 6.6.1, at 0 K with no vibrations. rev-vdW-DF2 relaxed the structures, and r²SCAN+rVV10, optB88-vdW and BEEF-vdW are single points on those. These calculations missed our marks against measured monolayers, as their changes of work function are off by 69 to 87%, mostly too negative, and their energies are unchecked. A second, harder search of 55 random layers found a packing over 0.1 eV lower for 3 of them, by up to 0.3 eV (16%). It moved their changes of work function, which depend strongly on the packing, by about 0.14 eV (12%) on average, and by up to 1.6 eV."], "members": [{"member": "R–COOH → RCOO* + ½ H₂", "rev-vdW-DF2": -2.67, "r²SCAN+rVV10": -2.89, "optB88-vdW": -3.28, "BEEF-vdW": -2.11}, {"member": "R–NH₂ → RNH₂*", "note": "Not every molecule has a bond to the face, going by distances.", "rev-vdW-DF2": -2.15, "r²SCAN+rVV10": -2.28, "optB88-vdW": -2.74, "BEEF-vdW": -1.57}, {"member": "R–PO(OH)₂ → RPO₃H* + ½ H₂", "note": "A proton has passed between the cell's heads, which hold 0 and 2 acidic H, so the equation gives only their average form. One of the face's Co has moved by 1.1 Å under the layer, and the values include that change of the face.", "rev-vdW-DF2": -3.48, "r²SCAN+rVV10": -3.86, "optB88-vdW": -4.01, "BEEF-vdW": -2.88}, {"member": "R–SH → RS* + ½ H₂", "rev-vdW-DF2": -2.82, "r²SCAN+rVV10": -2.97, "optB88-vdW": -3.33, "BEEF-vdW": -2.27}], "agreement": {"margin": 0.1, "all methods": {"on_each_member's_sign": {"agree": 4, "disagree": 0}, "on_each_pair's_order": {"agree": 5, "disagree": 0, "too_close_to_tell": 1}}, "r²SCAN+rVV10 against rev-vdW-DF2": {"on_each_member's_sign": {"agree": 4, "disagree": 0}, "on_each_pair's_order": {"agree": 5, "disagree": 0, "too_close_to_tell": 1}, "mean_difference": -0.22, "mean_absolute_difference_as_percent_of_the_mean_size": 7.9, "mean_absolute_difference_in_changes_between_members_as_percent_of_their_mean_size": 19.8}, "optB88-vdW against rev-vdW-DF2": {"on_each_member's_sign": {"agree": 4, "disagree": 0}, "on_each_pair's_order": {"agree": 5, "disagree": 0, "too_close_to_tell": 1}, "mean_difference": -0.56, "mean_absolute_difference_as_percent_of_the_mean_size": 20.1, "mean_absolute_difference_in_changes_between_members_as_percent_of_their_mean_size": 8.7}, "BEEF-vdW against rev-vdW-DF2": {"on_each_member's_sign": {"agree": 4, "disagree": 0}, "on_each_pair's_order": {"agree": 6, "disagree": 0}, "mean_difference": 0.573, "mean_absolute_difference_as_percent_of_the_mean_size": 20.6, "mean_absolute_difference_in_changes_between_members_as_percent_of_their_mean_size": 4.1}}}, {"quantity": "the change of work function, in eV", "methods_and_checks": ["Plane-wave PAW DFT in VASP 6.6.1, at 0 K with no vibrations. rev-vdW-DF2 relaxed the structures, and r²SCAN+rVV10, optB88-vdW and BEEF-vdW are single points on those. These calculations missed our marks against measured monolayers, as their changes of work function are off by 69 to 87%, mostly too negative, and their energies are unchecked. A second, harder search of 55 random layers found a packing over 0.1 eV lower for 3 of them, by up to 0.3 eV (16%). It moved their changes of work function, which depend strongly on the packing, by about 0.14 eV (12%) on average, and by up to 1.6 eV."], "members": [{"member": "R–COOH → RCOO* + ½ H₂", "rev-vdW-DF2": -2.49, "r²SCAN+rVV10": -2.74, "optB88-vdW": -2.46, "BEEF-vdW": -2.46}, {"member": "R–NH₂ → RNH₂*", "note": "Not every molecule has a bond to the face, going by distances.", "rev-vdW-DF2": -2.41, "r²SCAN+rVV10": -2.52, "optB88-vdW": -2.42, "BEEF-vdW": -2.41}, {"member": "R–PO(OH)₂ → RPO₃H* + ½ H₂", "note": "A proton has passed between the cell's heads, which hold 0 and 2 acidic H, so the equation gives only their average form. One of the face's Co has moved by 1.1 Å under the layer, and the values include that change of the face.", "rev-vdW-DF2": -3.08, "r²SCAN+rVV10": -3.31, "optB88-vdW": -3.08, "BEEF-vdW": -3.07}, {"member": "R–SH → RS* + ½ H₂", "rev-vdW-DF2": -1.83, "r²SCAN+rVV10": -1.97, "optB88-vdW": -1.8, "BEEF-vdW": -1.78}], "agreement": {"margin": 0.3, "all methods": {"on_each_member's_sign": {"agree": 4, "disagree": 0}, "on_each_pair's_order": {"agree": 5, "disagree": 0, "too_close_to_tell": 1}}, "r²SCAN+rVV10 against rev-vdW-DF2": {"on_each_member's_sign": {"agree": 4, "disagree": 0}, "on_each_pair's_order": {"agree": 5, "disagree": 0, "too_close_to_tell": 1}, "mean_difference": -0.182, "mean_absolute_difference_as_percent_of_the_mean_size": 7.4, "mean_absolute_difference_in_changes_between_members_as_percent_of_their_mean_size": 13.3}, "optB88-vdW against rev-vdW-DF2": {"on_each_member's_sign": {"agree": 4, "disagree": 0}, "on_each_pair's_order": {"agree": 5, "disagree": 0, "too_close_to_tell": 1}, "mean_difference": 0.0125, "mean_absolute_difference_as_percent_of_the_mean_size": 0.7, "mean_absolute_difference_in_changes_between_members_as_percent_of_their_mean_size": 3.9}, "BEEF-vdW against rev-vdW-DF2": {"on_each_member's_sign": {"agree": 4, "disagree": 0}, "on_each_pair's_order": {"agree": 5, "disagree": 0, "too_close_to_tell": 1}, "mean_difference": 0.0225, "mean_absolute_difference_as_percent_of_the_mean_size": 0.9, "mean_absolute_difference_in_changes_between_members_as_percent_of_their_mean_size": 4.4}}}]}